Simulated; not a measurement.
{"material": "amorphous Si₄₉Sr₂₆Mg₂₅ oxide", "family": "silicate, aluminate and oxynitride glasses", "design": {"Al": 0, "Mg": 25, "Sr": 26, "La": 0, "Y": 0, "Sc": 0, "Ta": 0, "Ti": 0, "nitrogen": 0}, "nominal_atomic_percent": {"Si": 19.68, "Sr": 10.44, "Mg": 10.04, "O": 59.84}, "method": "One small cell of this glass, which a learned potential quenched from the melt. r²SCAN in the DFT code relaxed the atoms without spin, in a cell whose volume the potential had set, and HSE06 was run on the result. A gap lies between a cell's highest filled and lowest empty levels at Γ, so tail and defect states count. The formation energy is from the elements' crystals and O₂ and N₂ molecules, with no correction. The quench is many orders of magnitude faster than any real melt's, and the glass has no hydrogen or pores, so a deposited film may be denser or lighter. This composition may crystallise or unmix when it is really melted.", "check_against_measurements": "None of these values has been checked against measurements.", "atoms_in_the_cell": {"Mg": 8, "O": 48, "Si": 16, "Sr": 8}, "shows_crystalline_order": false, "formation_energy_ev_per_atom": -3.039, "r2scan_gap_ev": 4.136, "hse06_gap_ev": 5.204, "relaxation": {"converged": true, "steps": 7, "energy_change_ev": -0.117, "largest_force_left_ev_per_angstrom": 0.055}, "structure_from_the_learned_potential": {"cubic_cell_side_angstrom": 10.389, "positions_angstrom": {"Mg": [[5.426, 3.149, 5.903], [0.745, 0.516, 0.499], [9.454, 6.799, 6.611], [3.825, 3.966, 1.491], [9.244, 9.283, 9.55], [8.055, 1.808, 9.82], [3.493, 0.699, 2.32], [2.967, 7.558, 2.467]], "O": [[6.065, 0.442, 3.084], [8.341, 4.934, 3.815], [6.423, 9.322, 7.537], [9.135, 6.791, 1.828], [10.318, 1.015, 2.215], [1.003, 2.668, 5.497], [6.668, 8.375, 3.452], [4.352, 5.588, 2.618], [3.109, 7.749, 0.525], [0.648, 6.085, 5.73], [2.9, 4.028, 4.172], [1.726, 8.405, 6.157], [2.743, 0.027, 0.595], [6.477, 0.78, 9.496], [4.836, 2.251, 1.784], [8.094, 7.503, 5.465], [4.067, 9.172, 2.897], [1.938, 4.464, 1.438], [7.762, 10.088, 5.274], [7.408, 8.633, 9.828], [5.197, 6.341, 8.989], [2.224, 9.021, 8.753], [6.867, 4.907, 0.155], [3.568, 2.625, 6.335], [8.194, 5.617, 7.55], [7.598, 3.519, 5.993], [5.194, 5.061, 5.143], [9.637, 0.763, 9.614], [3.066, 6.331, 7.055], [3.004, 6.642, 4.499], [8.562, 3.118, 8.465], [9.278, 8.945, 3.418], [4.683, 9.408, 9.487], [10.273, 8.957, 0.805], [5.264, 9.495, 5.284], [6.121, 4.024, 8.05], [9.01, 2.451, 3.854], [1.53, 2.327, 10.255], [5.995, 1.38, 6.599], [2.736, 1.396, 3.984], [6.473, 2.957, 3.778], [0.541, 4.689, 9.591], [1.056, 7.597, 2.817], [4.347, 4.053, 9.975], [10.192, 8.112, 8.058], [0.673, 0.119, 7.09], [9.879, 3.467, 1.383], [7.684, 1.999, 1.635]], "Si": [[2.554, 2.627, 5.057], [6.299, 9.594, 9.19], [10.061, 8.085, 2.148], [6.234, 1.932, 2.505], [8.015, 8.683, 4.417], [7.909, 3.547, 4.402], [6.394, 10.298, 6.214], [5.429, 9.449, 3.658], [3.943, 5.291, 4.175], [0.914, 3.703, 0.441], [1.088, 9.046, 7.554], [9.266, 2.19, 2.239], [5.661, 4.903, 9.478], [3.189, 9.121, 10.105], [7.717, 4.089, 7.541], [2.076, 6.805, 5.912]], "Sr": [[8.94, 6.059, 9.9], [0.425, 2.337, 7.944], [0.472, 0.384, 4.609], [2.725, 5.981, 9.35], [0.401, 5.205, 3.413], [5.67, 6.92, 6.768], [6.857, 6.076, 2.368], [4.379, 1.841, 8.738]]}}, "structure_relaxed_by_dft": {"cubic_cell_side_angstrom": 10.389, "positions_angstrom": {"Mg": [[5.435, 3.186, 5.921], [0.728, 0.515, 0.518], [9.475, 6.806, 6.624], [3.808, 3.972, 1.483], [9.241, 9.289, 9.567], [8.029, 1.81, 9.825], [3.558, 0.674, 2.307], [2.967, 7.516, 2.496]], "O": [[5.989, 0.464, 3.096], [8.215, 5.042, 3.791], [6.439, 9.357, 7.559], [9.167, 6.797, 1.805], [10.343, 1.041, 2.263], [1.051, 2.577, 5.495], [6.673, 8.399, 3.494], [4.354, 5.583, 2.611], [3.131, 7.704, 0.563], [0.659, 6.032, 5.746], [2.921, 3.976, 4.128], [1.707, 8.367, 6.166], [2.739, 10.373, 0.618], [6.429, 0.802, 9.516], [4.852, 2.278, 1.765], [8.153, 7.543, 5.477], [4.082, 9.124, 2.924], [1.92, 4.475, 1.424], [7.75, 10.116, 5.284], [7.411, 8.655, 9.855], [5.21, 6.349, 8.999], [2.227, 8.929, 8.796], [6.864, 4.857, 0.112], [3.593, 2.641, 6.327], [8.195, 5.624, 7.55], [7.61, 3.553, 5.96], [5.161, 5.063, 5.157], [9.609, 0.773, 9.642], [3.099, 6.309, 7.027], [2.975, 6.602, 4.473], [8.513, 3.126, 8.458], [9.275, 8.963, 3.409], [4.688, 9.36, 9.511], [10.299, 8.977, 0.808], [5.245, 9.531, 5.316], [6.084, 4.05, 7.98], [9.031, 2.597, 3.826], [1.519, 2.311, 10.255], [6.003, 1.411, 6.596], [2.815, 1.351, 3.984], [6.45, 2.962, 3.774], [0.543, 4.663, 9.567], [1.055, 7.635, 2.843], [4.328, 4.053, 9.943], [10.201, 8.097, 8.084], [0.746, 0.1, 7.149], [9.872, 3.465, 1.349], [7.699, 1.98, 1.654]], "Si": [[2.59, 2.588, 5.047], [6.291, 9.606, 9.22], [10.069, 8.102, 2.14], [6.241, 1.941, 2.497], [8.04, 8.714, 4.435], [7.866, 3.626, 4.353], [6.391, 10.323, 6.236], [5.423, 9.451, 3.697], [3.931, 5.26, 4.159], [0.919, 3.696, 0.422], [1.111, 9.009, 7.581], [9.29, 2.209, 2.249], [5.644, 4.892, 9.447], [3.197, 9.074, 10.14], [7.694, 4.099, 7.521], [2.083, 6.775, 5.908]], "Sr": [[8.961, 6.017, 9.883], [0.375, 2.326, 7.936], [0.601, 0.292, 4.636], [2.704, 5.99, 9.32], [0.339, 5.223, 3.406], [5.634, 6.928, 6.767], [6.808, 6.186, 2.246], [4.345, 1.839, 8.685]]}}, "run_times": ["a learned potential's quench at 7 K/ps in LAMMPS, 4 melts to a run, 4 runs (401 to 403 atoms): 3,832 to 3,905 s each on 4 vCPUs (AMD EPYC).", "a learned potential's quench of 6 small cells in LAMMPS (80 atoms): 208 s on 4 vCPUs (AMD EPYC).", "r²SCAN relaxation, 6 runs (77 to 82 atoms): 28 to 136 s each on 16 vCPUs (AMD EPYC, Intel Xeon).", "r²SCAN single point, 6 runs (77 to 82 atoms): 6 to 15 s each on 16 vCPUs (AMD EPYC, Intel Xeon).", "HSE06 single point, 6 runs (77 to 82 atoms): 13 to 55 s each on 16 vCPUs (AMD EPYC, Intel Xeon)."]}